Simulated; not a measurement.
{"formula": "Ti6AuAs2", "space_group": "P-62m", "property": "orbital make-up of the electronic states", "method": {"name": "r²SCAN, with Löwdin's projections of the states", "program": "our DFT code", "known_error": "In our tests on 61 crystals, our DFT code and VASP agreed within 0.05 eV on a centre and 1 point on a share nine times in ten, but another choice of orbitals often changes a share by 10 to 60% of itself, and typically moves a centre by 0.1 eV, or by 0.3 for an early metal's d and 0.7 for a metal's p."}, "notes": ["Our DFT code projects the states on free atoms' orbitals, made orthogonal by Löwdin's method, and our own script averages over energy, so counts and shares are approximate.", "A shell's centre is the mean energy of the middle 80% of its filled states, over all its element's atoms, and its marks are the means around their 10% and 90% points. Its count includes its share of the bonds, so a formally empty shell has one too.", "Energies are from the Fermi level, and states are counted down to −12 eV, or −17 for Ti 3d, As 4s and As 4p. A shell may have gaps between its marks, so its centre is a mean and needn't be a level. Weight in a distant band can pull a mark far out, and the centre too.", "Densities of states are of both spins, and are converged to about 5%, except beside narrow peaks and in dips. Those at the Fermi level are averaged over about 0.1 eV, so beside a steep edge they take in its tail.", "The rest of the states lies in shells that aren't named, such as most elements' outer s, or in no orbital, as between the atoms. Most metals' empty p shells aren't projected on, so their neighbours' counts and shares take in part of that weight.", "These states are calculated without spin–orbit coupling, which would split Au 5d."], "values": {"filled_shells": {"Ti 3d": {"electrons_per_atom": 3.0, "centre_eV": -1.49, "lower_mark_eV": -5.1, "upper_mark_eV": -0.3}, "Au 5d": {"electrons_per_atom": 9.3, "centre_eV": -6.12, "lower_mark_eV": -6.4, "upper_mark_eV": -5.4}, "As 4s": {"electrons_per_atom": 1.6, "centre_eV": -11.95, "lower_mark_eV": -12.6, "upper_mark_eV": -9.8}, "As 4p": {"electrons_per_atom": 3.9, "centre_eV": -4.12, "lower_mark_eV": -5.5, "upper_mark_eV": -2.2}}, "states_at_the_fermi_level_per_eV_per_atom": 0.64, "mean_states_per_eV_per_atom_in_ranges_from_the_fermi_level": {"−1.5 to 0 eV": 1.02, "−0.3 to 0 eV": 0.83, "0 to 0.3 eV": 0.53, "0 to 1.5 eV": 0.91}, "shares_at_the_fermi_level_percent": {"Ti 3d": 90, "Au 5d": 2, "As 4p": 2, "the rest": 7}, "states_at_the_fermi_level_per_eV_per_atom_of_its_element": {"Ti 3d": 0.86, "Au 5d": 0.12, "As 4s": 0.004, "As 4p": 0.049}}, "structure": {"cell": {"a": 7.025, "c": 3.484}, "sites": [["Ti", "3f", 0.4143, 0, 0], ["Ti", "3g", 0.7321, 0, 0.5], ["Au", "1a", 0, 0, 0], ["As", "2d", "1/3", "2/3", 0.5]], "relaxed_in": "r²SCAN", "starting_structure": "a guess, made by putting other elements into a structure that a learned potential had relaxed, and scaling its cell"}, "ground_state": {"method": "r²SCAN", "program": "our DFT code", "energy_above_hull_meV_per_atom": 74, "magnetic_order": "none"}, "notes_on_the_results": {"notes": ["Within 1.5 eV of the Fermi level the density of states, per eV and atom and averaged over about 0.1 eV, is highest (1.81) at −0.85 eV. It stays above half of that from −1.03 to −0.23 eV. Within 1.5 eV of the Fermi level it is lowest (0.32) at −1.20 eV."]}, "run_times": {"this_property": ["Our DFT code, r²SCAN single point with density of states (9 atoms, 360 k-points, 2,299-point k-mesh for the density of states): 17 s on 16 vCPUs (AMD EPYC)."]}}